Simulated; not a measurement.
{"material": "P4₂/mnm GeO₂(100) on P-3m1 SrZn₂As₂(0001)", "family": "junctions of semiconductors and insulators", "design": {"substrate": "SrZn2As2", "film": "GeO2", "fit": 1}, "method": "One abrupt interface between two stoichiometric slabs in vacuum, at 0 K, with the film strained to the substrate. Indices are on the axes of each space group's standard setting. Each crystal was relaxed beforehand in r²SCAN+rVV10 in VASP. The learned potential PET-MAD ranked its faces and endings, and with D3 chose the arrangement, and but for magnetic metals and some other magnets set the film's thinning and inner displacements and each slab's far face, which DFT holds as they are. r²SCAN+rVV10 in our DFT code (PAW, 480 eV, dipole correction) relaxed up to 6 Å on each side of the interface, and the same atoms of each slab alone, for up to three pairs of endings. The values are those of the pair with the highest work of separation less the cost of its two cuts, which is the potential's less what the bare slabs gain in DFT. Band edges are those of the unstrained bulk crystals in HSE06, plus any spin–orbit shift from r²SCAN in VASP, lined up by the atoms' potentials in each slab's middle, and followed to the interface along any field there.", "check_against_measurements": {"summary": "The valence offsets were compared with published measurements on 103 pairs, whatever face was measured, and the conduction offsets on 40, many of them derived from measured gaps. They were 0.91 and 0.93 eV off (root mean square). Half of the valence offsets were within 0.38 eV, but 19 missed by over 1 eV, and the worst by 3.9 eV. Sorted afterwards, those with a face that is said to be made neutral by a partly filled plane, or with a warning of a field, did no better than predicting no change, and those with a gap of over 6 eV were about 1.2 eV off. The work and the dipole are unchecked. About a fifth of the library was added after this comparison: most of its magnets, ordered alloys and semimetals, every crystal of over 24 atoms, and those with Pr, Nd or a noble gas.", "properties": {"valence offset": {"bar": "missed, with a mean error in a change of 0.92 eV, against a bar of 0.35 and 1.76 for predicting no change", "least_change_taken_as_resolved": "0.95 eV"}, "conduction offset": {"bar": "missed, with a mean error in a change of 0.70 eV, against a bar of 0.35 and 1.42 for predicting no change", "least_change_taken_as_resolved": "0.95 eV"}}}, "warnings": ["Nothing tests how far the two crystals would react in time, or whether this interface could be grown. Other faces, endings or oxygen contents can give very different values."], "caution": "Some of these results are doubtful; see the notes after them.", "substrate": {"formula": "SrZn2As2", "space_group": "P-3m1", "lattice_lengths_A": [4.202, 4.202, 7.247], "face": "(0001)", "cells_in_the_ending": 1, "outer_planes_before_relaxing": "Zn, As at 0.7 Å, Sr at 2.7 Å", "on_the_relaxed_bare_face": "each element's outermost atom lies at a depth of 0.0 Å for Zn, 0.3 Å for As and 2.5 Å for Sr", "hse06_gap_eV": 1.09, "r2scan_rvv10_gap_without_spin_orbit_coupling_eV": 0.73, "spin_orbit_coupling_included": true, "bare_ionisation_energy_eV": 4.71, "bare_electron_affinity_eV": 3.62}, "film": {"formula": "GeO2", "space_group": "P4_2/mnm", "lattice_lengths_A": [4.4, 4.4, 2.875], "face": "(100)", "cells_in_the_ending": 1, "outer_planes_before_relaxing": "O, Ge at 0.9 Å, O at 1.7 Å, O at 2.2 Å", "on_the_relaxed_bare_face": "each element's outermost atom lies at a depth of 0.0 Å for O and 1.0 Å for Ge", "note": "The lattice lengths are the unstrained crystal's, and the bare levels the strained film's.", "hse06_gap_eV": 3.75, "r2scan_rvv10_gap_without_spin_orbit_coupling_eV": 2.51, "spin_orbit_coupling_included": true, "bare_ionisation_energy_eV": 9.49, "bare_electron_affinity_eV": 5.74}, "fit": "5 cells of GeO₂(100) on 4 of SrZn₂As₂(0001), with [010] along [11-20], in 61.2 Å² and 200 atoms; the film is strained by +1.3% and −4.5% in the plane and +1.8% along its normal", "values": {"valence_offset_eV": -3.89, "conduction_offset_eV": -1.23, "work_of_separation_J_per_m2": 0.4, "shortest_distance_across_A": 2.28, "interface_dipole_eV": 0.88, "alignment": "a broken gap (type III), with the lower conduction edge in GeO₂ and the higher valence edge in SrZn₂As₂"}, "standard_errors": {"valence_offset_eV": 0.2, "conduction_offset_eV": 0.2, "interface_dipole_eV": 0.2}, "definitions": {"valence_offset_eV": "The film's valence edge less the substrate's.", "conduction_offset_eV": "The film's conduction edge less the substrate's.", "work_of_separation_J_per_m2": "The energy to part the interface into two relaxed slabs, with the film still strained.", "shortest_distance_across_A": "The shortest distance between an atom of the substrate and one of the film.", "interface_dipole_eV": "How far joining raises the film's levels against the substrate's, from where a common vacuum level puts them.", "standard_errors": "Rough allowances for tied endings, a field in a slab, charge in r²SCAN's bands or a semimetal's gap on the k-mesh. They aren't statistical, and leave out the method's own error."}, "search": ["the learned potential PET-MAD, with D3's dispersion, relaxed 32 placings, and has a work of separation of 0.50 J/m² for this one", "SrZn₂As₂ ends, before relaxing and in one cell of its face, in Zn, As at 0.7 Å, Sr at 2.7 Å", "GeO₂ ends, before relaxing and in one cell of its face, in O, Ge at 0.9 Å, O at 1.7 Å, O at 2.2 Å"], "other_endings": [], "bonding": "shortest distance across 2.28 Å (O–Zn, the film's atom first); contacts within 1.17 times their covalent radii and 0.7 Å of both atoms' shortest: none", "structure": {"cell_A": [[4.202, 0.0, 0.0], [0.0, 14.557, 0.0], [0.0, 0.0, 60.48]], "symbols": "Zn As Sr As Zn Zn As Sr As Zn Zn As Sr As Zn Zn As Sr As Zn Zn As Sr As Zn Zn As Sr As Zn Zn As Sr As Zn Zn As Sr As Zn Zn As Sr As Zn Zn As Sr As Zn Zn As Sr As Zn Zn As Sr As Zn Zn As Sr As Zn Zn As Sr As Zn Zn As Sr As Zn Zn As Sr As Zn O Ge O O Ge O O Ge O O Ge O O Ge O O Ge O O Ge O O Ge O O Ge O O Ge O O Ge O O Ge O O Ge O O Ge O O Ge O O Ge O O Ge O O Ge O O Ge O O Ge O O Ge O O Ge O O Ge O O Ge O O Ge O O Ge O O Ge O O Ge O O Ge O O Ge O O Ge O O Ge O O Ge O O Ge O O Ge O O Ge O O Ge O O Ge O O Ge O O Ge O", "substrate_atoms": 80, "positions_from_the_learned_potential_A": [[2.1, 1.21, 6.85], [4.2, 2.43, 7.2], [0.0, 0.0, 9.3], [2.1, 1.21, 11.27], [-0.0, 2.43, 11.99], [2.1, 1.21, 13.86], [-0.0, 2.43, 14.58], [0.0, 0.0, 16.55], [2.1, 1.21, 18.52], [-0.0, 2.43, 19.24], [2.1, 1.21, 21.11], [-0.0, 2.43, 21.83], [0.0, 0.0, 23.8], [2.1, 1.21, 25.77], [-0.0, 2.43, 26.49], [2.1, 1.21, 28.36], [4.2, 2.42, 29.04], [4.2, 0.04, 31.13], [2.08, 1.26, 33.14], [4.17, 2.51, 33.74], [4.2, 4.85, 6.85], [2.1, 6.06, 7.2], [2.1, 3.64, 9.3], [4.2, 4.85, 11.27], [2.1, 6.07, 11.99], [4.2, 4.85, 13.86], [2.1, 6.07, 14.58], [2.1, 3.64, 16.55], [4.2, 4.85, 18.52], [2.1, 6.07, 19.24], [4.2, 4.85, 21.11], [2.1, 6.07, 21.83], [2.1, 3.64, 23.8], [4.2, 4.85, 25.77], [2.1, 6.07, 26.49], [4.2, 4.85, 28.36], [2.1, 6.06, 29.04], [2.1, 3.6, 31.06], [0.0, 4.86, 32.92], [2.11, 6.06, 33.4], [2.1, 8.49, 6.85], [4.2, 9.7, 7.2], [0.0, 7.28, 9.3], [2.1, 8.49, 11.27], [-0.0, 9.7, 11.99], [2.1, 8.49, 13.86], [-0.0, 9.7, 14.58], [-0.0, 7.28, 16.55], [2.1, 8.49, 18.52], [-0.0, 9.7, 19.24], [2.1, 8.49, 21.11], [-0.0, 9.7, 21.83], [-0.0, 7.28, 23.8], [2.1, 8.49, 25.77], [-0.0, 9.7, 26.49], [2.1, 8.49, 28.36], [4.2, 9.71, 29.04], [4.19, 7.31, 31.04], [2.08, 8.46, 33.04], [4.17, 9.58, 33.75], [4.2, 12.13, 6.85], [2.1, 13.34, 7.2], [2.1, 10.92, 9.3], [4.2, 12.13, 11.27], [2.1, 13.34, 11.99], [4.2, 12.13, 13.86], [2.1, 13.34, 14.58], [2.1, 10.92, 16.55], [4.2, 12.13, 18.52], [2.1, 13.34, 19.24], [4.2, 12.13, 21.11], [2.1, 13.34, 21.83], [2.1, 10.92, 23.8], [4.2, 12.13, 25.77], [2.1, 13.34, 26.49], [4.2, 12.13, 28.36], [2.1, 13.35, 29.06], [2.1, 10.89, 31.09], [0.01, 12.08, 32.98], [2.12, 13.36, 33.44], [2.03, 10.5, 53.63], [2.57, 11.95, 52.67], [3.64, 10.5, 51.91], [1.47, 11.96, 51.21], [0.55, 10.5, 50.43], [3.88, 11.96, 49.61], [1.78, 10.5, 49.01], [2.65, 11.96, 48.19], [3.5, 10.51, 47.35], [1.4, 11.96, 46.79], [0.55, 10.5, 45.95], [3.9, 11.95, 45.11], [1.8, 10.5, 44.55], [2.65, 11.96, 43.71], [3.5, 10.51, 42.87], [1.4, 11.96, 42.31], [0.55, 10.5, 41.47], [3.89, 11.95, 40.63], [1.77, 10.5, 40.02], [2.65, 11.96, 39.26], [3.57, 10.49, 38.43], [1.56, 11.96, 37.75], [0.49, 10.53, 37.03], [4.1, 11.95, 36.07], [2.03, 13.41, 53.63], [2.57, 0.31, 52.67], [3.64, 13.41, 51.91], [1.47, 0.31, 51.21], [0.55, 13.41, 50.43], [3.88, 0.31, 49.61], [1.78, 13.41, 49.01], [2.65, 0.31, 48.19], [3.5, 13.42, 47.35], [1.4, 0.32, 46.79], [0.55, 13.41, 45.95], [3.9, 0.31, 45.11], [1.8, 13.41, 44.55], [2.65, 0.31, 43.71], [3.5, 13.42, 42.87], [1.4, 0.32, 42.31], [0.55, 13.41, 41.47], [3.89, 0.32, 40.63], [1.77, 13.41, 40.04], [2.65, 0.31, 39.25], [3.58, 13.42, 38.46], [1.55, 0.3, 37.75], [0.46, 13.41, 37.02], [4.13, 0.28, 36.03], [2.03, 1.77, 53.63], [2.57, 3.22, 52.67], [3.64, 1.77, 51.91], [1.47, 3.22, 51.21], [0.55, 1.77, 50.43], [3.88, 3.22, 49.61], [1.78, 1.77, 49.01], [2.65, 3.22, 48.19], [3.5, 1.77, 47.35], [1.4, 3.23, 46.79], [0.55, 1.77, 45.95], [3.9, 3.22, 45.11], [1.8, 1.76, 44.55], [2.65, 3.22, 43.71], [3.5, 1.77, 42.87], [1.4, 3.23, 42.31], [0.55, 1.77, 41.47], [3.89, 3.23, 40.62], [1.77, 1.78, 40.02], [2.65, 3.22, 39.23], [3.57, 1.77, 38.41], [1.54, 3.22, 37.7], [0.5, 1.73, 37.0], [4.18, 3.16, 35.93], [2.03, 4.68, 53.63], [2.57, 6.13, 52.67], [3.64, 4.68, 51.91], [1.47, 6.13, 51.21], [0.55, 4.68, 50.43], [3.88, 6.14, 49.61], [1.78, 4.68, 49.01], [2.65, 6.13, 48.19], [3.5, 4.68, 47.35], [1.4, 6.14, 46.79], [0.55, 4.68, 45.95], [3.9, 6.13, 45.11], [1.8, 4.68, 44.55], [2.65, 6.13, 43.71], [3.5, 4.68, 42.87], [1.4, 6.14, 42.31], [0.55, 4.68, 41.47], [3.89, 6.13, 40.61], [1.78, 4.68, 40.01], [2.66, 6.13, 39.22], [3.57, 4.67, 38.37], [1.55, 6.14, 37.71], [0.49, 4.67, 36.96], [4.15, 6.15, 35.97], [2.03, 7.59, 53.63], [2.57, 9.04, 52.67], [3.64, 7.59, 51.91], [1.47, 9.05, 51.21], [0.55, 7.59, 50.43], [3.88, 9.05, 49.61], [1.78, 7.59, 49.01], [2.65, 9.04, 48.19], [3.5, 7.59, 47.35], [1.4, 9.05, 46.79], [0.55, 7.59, 45.95], [3.9, 9.04, 45.11], [1.8, 7.59, 44.55], [2.65, 9.04, 43.71], [3.5, 7.59, 42.87], [1.4, 9.05, 42.31], [0.55, 7.59, 41.47], [3.89, 9.04, 40.62], [1.78, 7.59, 40.01], [2.65, 9.04, 39.24], [3.57, 7.6, 38.38], [1.54, 9.05, 37.71], [0.49, 7.6, 36.97], [4.18, 9.11, 35.95]], "relaxed_positions_A": [[2.1, 1.21, 6.85], [4.2, 2.43, 7.2], [0.0, 0.0, 9.3], [2.1, 1.21, 11.27], [0.0, 2.43, 11.99], [2.1, 1.21, 13.86], [0.0, 2.43, 14.58], [0.0, 0.0, 16.55], [2.1, 1.21, 18.52], [0.0, 2.43, 19.24], [2.1, 1.21, 21.11], [0.0, 2.43, 21.83], [0.0, 0.0, 23.8], [2.1, 1.21, 25.77], [0.0, 2.43, 26.49], [2.1, 1.21, 28.36], [4.2, 2.42, 29.06], [4.2, 0.03, 31.1], [2.07, 1.25, 33.22], [4.16, 2.5, 33.72], [4.2, 4.85, 6.85], [2.1, 6.06, 7.2], [2.1, 3.64, 9.3], [4.2, 4.85, 11.27], [2.1, 6.07, 11.99], [4.2, 4.85, 13.86], [2.1, 6.07, 14.58], [2.1, 3.64, 16.55], [4.2, 4.85, 18.52], [2.1, 6.07, 19.24], [4.2, 4.85, 21.11], [2.1, 6.07, 21.83], [2.1, 3.64, 23.8], [4.2, 4.85, 25.77], [2.1, 6.07, 26.49], [4.2, 4.85, 28.36], [2.1, 6.06, 29.06], [2.11, 3.61, 31.06], [0.02, 4.87, 32.99], [2.13, 6.06, 33.47], [2.1, 8.49, 6.85], [4.2, 9.7, 7.2], [0.0, 7.28, 9.3], [2.1, 8.49, 11.27], [0.0, 9.7, 11.99], [2.1, 8.49, 13.86], [0.0, 9.7, 14.58], [0.0, 7.28, 16.55], [2.1, 8.49, 18.52], [0.0, 9.7, 19.24], [2.1, 8.49, 21.11], [0.0, 9.7, 21.83], [0.0, 7.28, 23.8], [2.1, 8.49, 25.77], [0.0, 9.7, 26.49], [2.1, 8.49, 28.36], [4.2, 9.71, 29.06], [4.2, 7.3, 31.04], [2.08, 8.47, 33.12], [4.17, 9.62, 33.71], [4.2, 12.13, 6.85], [2.1, 13.34, 7.2], [2.1, 10.92, 9.3], [4.2, 12.13, 11.27], [2.1, 13.34, 11.99], [4.2, 12.13, 13.86], [2.1, 13.34, 14.58], [2.1, 10.92, 16.55], [4.2, 12.13, 18.52], [2.1, 13.34, 19.24], [4.2, 12.13, 21.11], [2.1, 13.34, 21.83], [2.1, 10.92, 23.8], [4.2, 12.13, 25.77], [2.1, 13.34, 26.49], [4.2, 12.13, 28.36], [2.1, 13.34, 29.08], [2.11, 10.89, 31.07], [0.02, 12.1, 33.04], [2.12, 13.35, 33.48], [2.03, 10.5, 53.58], [2.57, 11.95, 52.62], [3.65, 10.5, 51.86], [1.48, 11.96, 51.16], [0.55, 10.5, 50.38], [3.89, 11.96, 49.56], [1.79, 10.5, 48.96], [2.65, 11.96, 48.14], [3.5, 10.5, 47.3], [1.4, 11.96, 46.74], [0.55, 10.5, 45.9], [3.9, 11.95, 45.06], [1.8, 10.5, 44.5], [2.65, 11.96, 43.66], [3.5, 10.5, 42.82], [1.4, 11.96, 42.26], [0.55, 10.5, 41.42], [3.88, 11.95, 40.61], [1.78, 10.5, 40.0], [2.66, 11.96, 39.2], [3.58, 10.5, 38.42], [1.56, 11.97, 37.72], [0.49, 10.53, 36.99], [4.07, 11.96, 36.06], [2.03, 13.41, 53.58], [2.57, 0.31, 52.62], [3.65, 13.41, 51.86], [1.48, 0.31, 51.16], [0.55, 13.41, 50.38], [3.89, 0.31, 49.56], [1.79, 13.41, 48.96], [2.65, 0.31, 48.14], [3.5, 13.42, 47.3], [1.4, 0.31, 46.74], [0.55, 13.41, 45.9], [3.9, 0.31, 45.06], [1.8, 13.41, 44.5], [2.65, 0.31, 43.66], [3.5, 13.42, 42.82], [1.4, 0.31, 42.26], [0.55, 13.41, 41.42], [3.88, 0.32, 40.61], [1.78, 13.42, 40.01], [2.66, 0.32, 39.19], [3.59, 13.42, 38.43], [1.55, 0.3, 37.71], [0.46, 13.41, 36.97], [4.1, 0.29, 36.01], [2.03, 1.76, 53.58], [2.57, 3.22, 52.62], [3.65, 1.77, 51.86], [1.48, 3.22, 51.16], [0.55, 1.77, 50.38], [3.89, 3.22, 49.56], [1.79, 1.77, 48.96], [2.65, 3.22, 48.14], [3.5, 1.77, 47.3], [1.4, 3.23, 46.74], [0.55, 1.77, 45.9], [3.9, 3.22, 45.06], [1.8, 1.76, 44.5], [2.65, 3.22, 43.66], [3.5, 1.77, 42.82], [1.4, 3.23, 42.26], [0.55, 1.77, 41.42], [3.88, 3.23, 40.59], [1.78, 1.77, 39.99], [2.66, 3.23, 39.17], [3.58, 1.77, 38.39], [1.54, 3.22, 37.67], [0.5, 1.73, 36.95], [4.14, 3.16, 35.92], [2.03, 4.68, 53.58], [2.57, 6.13, 52.62], [3.65, 4.68, 51.86], [1.48, 6.13, 51.16], [0.55, 4.68, 50.38], [3.89, 6.13, 49.56], [1.79, 4.68, 48.96], [2.65, 6.13, 48.14], [3.5, 4.68, 47.3], [1.4, 6.14, 46.74], [0.55, 4.68, 45.9], [3.9, 6.13, 45.06], [1.8, 4.67, 44.5], [2.65, 6.13, 43.66], [3.5, 4.68, 42.82], [1.4, 6.14, 42.26], [0.55, 4.68, 41.42], [3.89, 6.13, 40.58], [1.79, 4.68, 39.98], [2.66, 6.13, 39.15], [3.57, 4.67, 38.35], [1.54, 6.14, 37.66], [0.48, 4.68, 36.89], [4.1, 6.15, 35.96], [2.03, 7.59, 53.58], [2.57, 9.04, 52.62], [3.65, 7.59, 51.86], [1.48, 9.05, 51.16], [0.55, 7.59, 50.38], [3.89, 9.05, 49.56], [1.79, 7.59, 48.96], [2.65, 9.04, 48.14], [3.5, 7.59, 47.3], [1.4, 9.05, 46.74], [0.55, 7.59, 45.9], [3.9, 9.04, 45.06], [1.8, 7.59, 44.5], [2.65, 9.04, 43.66], [3.5, 7.59, 42.82], [1.4, 9.05, 42.26], [0.55, 7.59, 41.42], [3.88, 9.04, 40.6], [1.78, 7.59, 39.98], [2.65, 9.04, 39.18], [3.58, 7.61, 38.36], [1.54, 9.06, 37.68], [0.49, 7.61, 36.9], [4.15, 9.12, 35.94]], "largest_force_eV_per_A": 0.077}, "notes_on_the_results": {"warnings": ["The slab of GeO₂ carries a field, by which its levels are put 0.15 eV lower at the interface than in its middle. The values are less sure for that.", "In r²SCAN's narrower gaps the two crystals' bands overlap, so charge that passes between them may make the offsets too small."]}, "run_times": ["structure search with the learned potential PET-MAD and D3 (200 atoms): 640 s on 16 vCPUs (AMD EPYC).", "r²SCAN+rVV10 potentials and edges of a bulk crystal in our DFT code, 2 runs (5 to 6 atoms): 4 to 5 s each on 16 vCPUs (AMD EPYC).", "HSE06 band edges of a bulk crystal in our DFT code, 2 runs (5 to 6 atoms): 5 to 7 s each on 16 vCPUs (AMD EPYC).", "r²SCAN+rVV10 relaxation of a slab in our DFT code, 3 runs (80 to 200 atoms): 54 to 1,607 s each on 16 vCPUs (AMD EPYC, Intel Xeon).", "r²SCAN+rVV10 single point of a slab in our DFT code, 3 runs (80 to 200 atoms): 83 to 517 s each on 16 vCPUs (AMD EPYC, Intel Xeon)."]}